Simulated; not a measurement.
{"series": "Pairs of Ga on a site of Sn with a defect on a site of Sn in rutile SnO2, at the charge 0", "what_changes": "the partner", "about": "These values are gathered from the members' own records, and the series may have further members that aren't given here. A pair of members is compared in the methods that have both. The methods disagree on it if two put it in opposite orders, each by more than any stated margin, and it's otherwise too close to tell if one is within that margin. Signs are counted likewise. A percentage is null where the mean size is within the margin. Agreement between methods doesn't show that they're right.", "quantities": [{"quantity": "the relaxation volume, in Å³", "methods_and_checks": ["Plane-wave PAW DFT, from supercells' stresses, with each method on its own lattice. Against measurements, and as a share of their mean size, HSE06 missed the volumes of 12 dopants in Si, Ge, GaAs and diamond by 20% on average, the pressure shifts of 16 levels in Si, Ge, GaAs and InP by 19%, and the traceless dipoles of 6 defects in Si and diamond by 26%, with every clear sign right. Most of those levels' shifts are largely the band's own. No other host was checked, and so no oxide or nitride."], "members": [{"member": "Nb on a site of Sn", "HSE06": -6.5, "DD-r²SCAN": -6.2, "r²SCAN": -6.6, "HSEsol": -6.5}, {"member": "Sb on a site of Sn", "HSE06": -7.3, "DD-r²SCAN": -7.3, "r²SCAN": -7.5, "HSEsol": -7.3}, {"member": "Ta on a site of Sn", "HSE06": -6.5, "DD-r²SCAN": -6.2, "r²SCAN": -6.9, "HSEsol": -6.5}], "agreement": {"margin": 0.7, "all methods": {"on_each_member's_sign": {"agree": 3, "disagree": 0}, "on_each_pair's_order": {"agree": 1, "disagree": 0, "too_close_to_tell": 2}}, "DD-r²SCAN against HSE06": {"on_each_member's_sign": {"agree": 3, "disagree": 0}, "on_each_pair's_order": {"agree": 2, "disagree": 0, "too_close_to_tell": 1}, "mean_difference": 0.2, "mean_absolute_difference_as_percent_of_the_mean_size": 3.0, "mean_absolute_difference_in_changes_between_members_as_percent_of_their_mean_size": null}, "r²SCAN against HSE06": {"on_each_member's_sign": {"agree": 3, "disagree": 0}, "on_each_pair's_order": {"agree": 1, "disagree": 0, "too_close_to_tell": 2}, "mean_difference": -0.233, "mean_absolute_difference_as_percent_of_the_mean_size": 3.4, "mean_absolute_difference_in_changes_between_members_as_percent_of_their_mean_size": null}, "HSEsol against HSE06": {"on_each_member's_sign": {"agree": 3, "disagree": 0}, "on_each_pair's_order": {"agree": 2, "disagree": 0, "too_close_to_tell": 1}, "mean_difference": 0.0, "mean_absolute_difference_as_percent_of_the_mean_size": 0.0, "mean_absolute_difference_in_changes_between_members_as_percent_of_their_mean_size": null}}}]}